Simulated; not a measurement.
{"material": "amorphous Si₆₉Y₃₁ oxynitride with 30% N", "family": "silicate, aluminate and oxynitride glasses", "design": {"Al": 0, "Mg": 0, "Sr": 0, "La": 0, "Y": 31, "Sc": 0, "Ta": 0, "Ti": 0, "nitrogen": 30}, "nominal_atomic_percent": {"Si": 26.49, "Y": 11.9, "O": 43.12, "N": 18.48}, "method": "One small cell of this glass, which a learned potential quenched from the melt. r²SCAN in the DFT code relaxed the atoms without spin, in a cell whose volume the potential had set, and HSE06 was run on the result. A gap lies between a cell's highest filled and lowest empty levels at Γ, so tail and defect states count. The formation energy is from the elements' crystals and O₂ and N₂ molecules, with no correction. The quench is many orders of magnitude faster than any real melt's, and the glass has no hydrogen or pores, so a deposited film may be denser or lighter. This composition may crystallise, unmix or lose nitrogen when it is really melted.", "check_against_measurements": "None of these values has been checked against measurements.", "atoms_in_the_cell": {"N": 14, "O": 34, "Si": 20, "Y": 10}, "shows_crystalline_order": false, "formation_energy_ev_per_atom": -2.599, "r2scan_gap_ev": 3.821, "hse06_gap_ev": 4.755, "relaxation": {"converged": true, "steps": 7, "energy_change_ev": -0.134, "largest_force_left_ev_per_angstrom": 0.046}, "structure_from_the_learned_potential": {"cubic_cell_side_angstrom": 10.071, "positions_angstrom": {"N": [[1.656, 9.236, 5.069], [4.035, 7.781, 4.408], [7.912, 2.641, 7.66], [8.986, 5.181, 8.42], [2.439, 9.718, 2.745], [7.562, 8.915, 1.874], [7.541, 0.385, 9.594], [7.695, 3.164, 10.04], [7.493, 8.822, 4.656], [0.454, 4.811, 3.547], [3.207, 3.542, 7.694], [1.081, 8.728, 7.841], [3.442, 8.198, 7.23], [3.327, 4.436, 3.522]], "O": [[5.848, 8.289, 9.31], [9.131, 7.168, 3.522], [7.422, 4.102, 2.529], [2.826, 0.807, 0.036], [7.831, 1.819, 5.039], [2.584, 7.692, 0.034], [1.804, 6.076, 8.651], [5.354, 4.289, 1.042], [5.4, 4.069, 5.994], [8.037, 5.163, 4.893], [8.003, 1.403, 2.184], [6.453, 6.84, 2.963], [9.622, 0.659, 6.828], [4.857, 10.028, 1.751], [2.165, 5.165, 1.206], [5.405, 5.197, 8.253], [3.33, 2.154, 1.965], [0.334, 1.265, 3.711], [5.425, 1.972, 8.685], [0.353, 2.973, 8.859], [2.601, 0.796, 7.154], [5.398, 0.015, 5.716], [1.964, 6.962, 3.029], [7.495, 5.848, 0.498], [9.843, 3.198, 5.936], [8.428, 7.799, 9.008], [5.814, 7.277, 6.238], [2.793, 1.771, 4.519], [5.156, 2.484, 3.862], [0.038, 6.535, 0.488], [9.899, 0.159, 0.669], [7.36, 9.119, 7.216], [3.498, 5.8, 6.311], [0.079, 6.402, 5.846]], "Si": [[7.232, 8.93, 8.855], [9.505, 5.844, 4.431], [2.306, 7.7, 8.428], [2.601, 8.284, 3.765], [6.979, 4.329, 0.989], [8.901, 3.537, 8.851], [6.397, 8.827, 5.914], [1.701, 0.583, 4.007], [8.822, 1.982, 6.339], [7.017, 1.919, 9.004], [2.265, 9.367, 6.714], [1.972, 5.288, 2.95], [1.611, 6.34, 0.254], [8.361, 0.186, 1.129], [8.761, 6.345, 9.646], [3.597, 2.797, 3.462], [4.336, 4.664, 7.167], [4.143, 7.277, 5.969], [3.329, 0.504, 1.551], [7.698, 7.903, 3.23]], "Y": [[9.124, 2.963, 3.538], [1.144, 4.536, 7.048], [5.499, 7.966, 1.265], [5.708, 4.85, 3.743], [0.874, 0.743, 8.982], [7.21, 5.102, 6.939], [3.907, 3.149, 9.864], [9.517, 8.646, 6.087], [6.495, 0.67, 3.57], [4.402, 1.844, 6.503]]}}, "structure_relaxed_by_dft": {"cubic_cell_side_angstrom": 10.071, "positions_angstrom": {"N": [[1.659, 9.243, 5.063], [4.051, 7.853, 4.379], [7.938, 2.632, 7.666], [9.018, 5.153, 8.451], [2.429, 9.74, 2.746], [7.551, 8.887, 1.865], [7.577, 0.363, 9.585], [7.707, 3.144, 10.041], [7.496, 8.867, 4.643], [0.445, 4.82, 3.537], [3.229, 3.579, 7.684], [1.065, 8.752, 7.84], [3.397, 8.169, 7.195], [3.327, 4.463, 3.514]], "O": [[5.845, 8.296, 9.325], [9.15, 7.219, 3.609], [7.386, 4.066, 2.533], [2.829, 0.815, 0.032], [7.833, 1.837, 5.031], [2.545, 7.725, 0.022], [1.791, 6.084, 8.648], [5.345, 4.231, 0.986], [5.437, 4.056, 6.011], [8.035, 5.139, 4.874], [7.982, 1.39, 2.168], [6.472, 6.821, 3.006], [9.615, 0.655, 6.808], [4.847, 10.042, 1.755], [2.163, 5.203, 1.215], [5.425, 5.248, 8.228], [3.301, 2.157, 1.979], [0.3, 1.249, 3.693], [5.448, 1.965, 8.672], [0.367, 2.942, 8.865], [2.617, 0.799, 7.133], [5.429, 0.046, 5.771], [1.958, 6.989, 3.032], [7.52, 5.797, 0.537], [9.87, 3.18, 5.932], [8.403, 7.76, 9.039], [5.824, 7.306, 6.219], [2.753, 1.793, 4.519], [5.109, 2.484, 3.897], [0.032, 6.561, 0.51], [9.909, 0.143, 0.727], [7.392, 9.083, 7.223], [3.564, 5.805, 6.248], [0.06, 6.381, 5.873]], "Si": [[7.233, 8.905, 8.859], [9.5, 5.835, 4.444], [2.275, 7.7, 8.408], [2.596, 8.317, 3.756], [6.963, 4.287, 0.989], [8.916, 3.509, 8.864], [6.419, 8.849, 5.917], [1.68, 0.593, 4.002], [8.826, 1.984, 6.324], [7.039, 1.894, 9.006], [2.25, 9.376, 6.706], [1.962, 5.316, 2.953], [1.6, 6.361, 0.25], [8.359, 0.173, 1.134], [8.762, 6.316, 9.677], [3.567, 2.819, 3.466], [4.365, 4.691, 7.154], [4.164, 7.304, 5.93], [3.319, 0.516, 1.555], [7.7, 7.896, 3.245]], "Y": [[9.107, 2.956, 3.53], [1.125, 4.505, 7.06], [5.517, 7.977, 1.285], [5.759, 4.83, 3.789], [0.834, 0.699, 9.005], [7.226, 5.108, 6.975], [3.912, 3.071, 9.831], [9.529, 8.664, 5.99], [6.468, 0.677, 3.552], [4.378, 1.866, 6.454]]}}, "run_times": ["a learned potential's quench at 7 K/ps in LAMMPS, 4 melts to a run, 4 runs (401 atoms): 4,231 to 4,460 s each on 4 vCPUs (AMD EPYC).", "a learned potential's quench of 6 small cells in LAMMPS (81 atoms): 267 s on 4 vCPUs (AMD EPYC).", "r²SCAN relaxation, 6 runs (78 to 81 atoms): 23 to 100 s each on 16 vCPUs (AMD EPYC, Intel Xeon).", "r²SCAN single point, 6 runs (78 to 81 atoms): 8 to 28 s each on 16 vCPUs (AMD EPYC, Intel Xeon).", "HSE06 single point, 6 runs (78 to 81 atoms): 14 to 50 s each on 16 vCPUs (AMD EPYC, Intel Xeon)."]}